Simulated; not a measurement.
{"material": "I4/mcm W₅Si₃(100) on 4H SiC(10-10)", "family": "metals on semiconductors and insulators", "design": {"substrate": "SiC 4H", "film": "W5Si3", "fit": 1}, "method": "One abrupt interface between two stoichiometric slabs in vacuum, at 0 K, with the film strained to the substrate. Indices are on the axes of each space group's standard setting. Each crystal was relaxed beforehand in r²SCAN+rVV10 in VASP. The learned potential PET-MAD ranked its faces and endings, and with D3 chose the arrangement, and but for magnetic metals and some other magnets set the film's thinning and inner displacements and each slab's far face, which DFT holds as they are. r²SCAN+rVV10 in our DFT code (PAW, 480 eV, dipole correction) relaxed up to 6 Å on each side of the interface, and the same atoms of each slab alone, for up to three pairs of endings. The values are those of the pair with the highest work of separation less the cost of its two cuts, which is the potential's less what the bare slabs gain in DFT. Band edges are those of the unstrained bulk crystals in HSE06, plus any spin–orbit shift from r²SCAN in VASP, lined up by the atoms' potentials in each slab's middle, and followed to the interface along any field there.", "check_against_measurements": {"summary": "The barriers were compared with published measurements on 249 pairs, whatever face was measured and with a pair's two barriers related by its measured gap, and were 0.45 eV off for electrons and 0.53 for holes (root mean square), with the largest misses on wide gaps. Their differences between two substrates under one metal beat predicting none, though for electrons only narrowly without the gaps of over 5 eV, but those between two metals on one substrate didn't: they were 0.44 eV off against 0.38, though 70% of those measured at 0.2 eV or more had the right sign. The works were compared with those of 62 pairs, mostly from liquid drops on ceramics or glass and then raised by 28% (the median by which the solid metals' calculated surface energies exceed their liquids' measured surface tensions), and were 0.76 J/m² too high on average, most of all on nitrides, SiC and diamond, and their differences were worse than predicting none (1.04 against 0.54 J/m²). The dipole is unchecked. Where two metals' barriers were calculated to differ by 0.65 eV or more, the measured difference was typically a third of that, so a ranking of metals is the calculation's, and may not hold in real contacts. The 25 electron barriers that were calculated at 0.6 eV or less, with 1.5 eV or more for holes, were 0.5 eV too low on average. About a fifth of the library was added after this comparison: most of its magnets, ordered alloys and semimetals, every crystal of over 24 atoms, and those with Pr, Nd or a noble gas. Eleven electron barriers with those metals, seven of them Cr's, were then 0.77 eV off, or 0.43 without Cr on BN, which was 2.2 eV too low. Three more were stopped unfinished.", "properties": {"electron barrier": {"bar": "missed, with an error in a change of substrate of 0.63 eV, against a bar of 0.40 and 1.31 for predicting no change", "least_change_taken_as_resolved": "0.65 eV"}, "hole barrier": {"bar": "missed, with an error in a change of substrate of 0.80 eV, against a bar of 0.40 and 1.71 for predicting no change", "least_change_taken_as_resolved": "0.8 eV"}}, "failed": {"a barrier's change between two metals on one substrate": "an error of 0.44 eV, against a bar of 0.40 and 0.38 for predicting no change", "work of separation": "an error in a change of 1.04 J/m², against a bar of 0.45 and 0.54 for predicting no change"}}, "known_limit": "Against measurements of liquid metals on crystals with a gap, this method's works of separation did worse than predicting no change. They are those of ideal, clean faces, and can be many times the measured ones, above all on diamond, SiC and nitrides.", "warnings": ["Nothing tests how far the two crystals would react in time, or whether this interface could be grown. Other faces, endings or oxygen contents can give very different values."], "caution": "Some of these results are doubtful; see the notes after them.", "substrate": {"formula": "SiC", "space_group": "P6_3mc (4H)", "lattice_lengths_A": [3.074, 3.074, 10.063], "face": "(10-10)", "cells_in_the_ending": 1, "outer_planes_before_relaxing": "SiC, Si₂C₂ at 0.9 Å, SiC at 1.8 Å, SiC at 2.7 Å", "on_the_relaxed_bare_face": "each element's outermost atom lies at a depth of 0.0 Å for C and 0.1 Å for Si", "hse06_gap_eV": 3.14, "r2scan_rvv10_gap_without_spin_orbit_coupling_eV": 2.57, "spin_orbit_coupling_included": false, "bare_ionisation_energy_eV": 6.39, "bare_electron_affinity_eV": 3.25}, "film": {"formula": "W5Si3", "space_group": "I4/mcm", "lattice_lengths_A": [9.595, 9.595, 4.925], "face": "(100)", "cells_in_the_ending": 1, "outer_planes_before_relaxing": "W₂, Si₂ at 1.0 Å, W₂ at 1.9 Å, W₂Si₂ at 2.7 Å", "on_the_relaxed_bare_face": "each element's outermost atom lies at a depth of 0.0 Å for W and 0.6 Å for Si", "note": "The lattice lengths are the unstrained crystal's, and the bare levels the strained film's.", "bare_work_function_eV": 4.22}, "fit": "2 cells of W₅Si₃(100) on 3 of SiC(10-10), with [010] along [1-210], in 92.8 Å² and 264 atoms; the film is strained by +2.1% and −3.9% in the plane and +0.9% along its normal", "values": {"electron_barrier_eV": 1.54, "hole_barrier_eV": 1.61, "work_of_separation_J_per_m2": 2.59, "shortest_distance_across_A": 2.01, "interface_dipole_eV": -0.56}, "standard_errors": {}, "definitions": {"electron_barrier_eV": "The substrate's conduction edge less the Fermi level.", "hole_barrier_eV": "The Fermi level less the substrate's valence edge.", "work_of_separation_J_per_m2": "The energy to part the interface into two relaxed slabs, with the film still strained.", "shortest_distance_across_A": "The shortest distance between an atom of the substrate and one of the film.", "interface_dipole_eV": "How far joining raises the film's levels against the substrate's, from where a common vacuum level puts them."}, "search": ["the learned potential PET-MAD, with D3's dispersion, relaxed 32 placings, and has a work of separation of 2.60 J/m² for this one", "SiC ends, before relaxing and in one cell of its face, in SiC, Si₂C₂ at 0.9 Å, SiC at 1.8 Å, SiC at 2.7 Å", "W₅Si₃ ends, before relaxing and in one cell of its face, in W₂, Si₂ at 1.0 Å, W₂ at 1.9 Å, W₂Si₂ at 2.7 Å"], "other_endings": [], "bonding": "shortest distance across 2.01 Å (Si–C, the film's atom first); contacts within 1.17 times their covalent radii and 0.7 Å of both atoms' shortest: Si–C 1.1 per nm² at 2.01 Å, W–C 6.5 per nm² at 2.09–2.72 Å, W–Si 7.5 per nm² at 2.43–2.93 Å, Si–Si 1.1 per nm² at 2.47 Å", "structure": {"cell_A": [[9.222, 0.0, 0.0], [0.0, 10.063, 0.0], [0.0, 0.0, 48.0]], "symbols": "Si C Si Si C C Si C Si C Si Si C C Si C Si C Si Si C C Si C Si C Si Si C C Si C Si C Si Si C C Si C Si C Si Si C C Si C Si C Si Si C C Si C Si C Si Si C C Si C Si C Si Si C C Si C Si C Si Si C C Si C Si C Si Si C C Si C Si C Si Si C C Si C Si C Si Si C C Si C Si C Si Si C C Si C Si C Si Si C C Si C Si C Si Si C C Si C Si C Si Si C C Si C Si C Si Si C C Si C Si C Si Si C C Si C Si C Si Si C C Si C Si C Si Si C C Si C W W Si Si W W W W Si Si W W Si Si W W W W Si Si W W W W Si Si W W Si Si W W W W Si Si W W W W Si Si W W Si Si W W W W Si Si W W W W Si Si W W Si Si W W W W Si Si W W W W Si Si W W Si Si W W W W Si Si W W W W Si Si W W Si Si W W", "substrate_atoms": 168, "positions_from_the_learned_potential_A": [[1.54, 2.4, 7.42], [1.54, 0.69, 7.36], [3.07, 9.98, 7.97], [3.07, 5.07, 8.28], [3.07, 8.19, 8.21], [3.07, 3.26, 7.98], [1.54, 7.62, 8.94], [1.54, 5.69, 9.02], [0.0, 2.47, 9.92], [9.22, 0.63, 9.89], [1.54, 0.0, 10.76], [1.54, 5.05, 10.82], [1.54, 8.18, 10.8], [1.54, 3.17, 10.75], [3.07, 7.58, 11.66], [3.07, 5.66, 11.67], [1.54, 2.52, 12.55], [1.54, 0.62, 12.55], [3.07, 0.0, 13.44], [3.07, 5.03, 13.44], [3.07, 8.18, 13.44], [3.07, 3.15, 13.44], [1.54, 7.55, 14.33], [1.54, 5.66, 14.33], [0.0, 2.52, 15.22], [0.0, 0.62, 15.22], [1.54, 0.0, 16.1], [1.54, 5.03, 16.1], [1.54, 8.18, 16.1], [1.54, 3.15, 16.1], [3.07, 7.55, 16.99], [3.07, 5.66, 16.99], [1.54, 2.52, 17.88], [1.54, 0.62, 17.88], [3.07, 0.0, 18.77], [3.07, 5.03, 18.77], [3.07, 8.18, 18.77], [3.07, 3.15, 18.77], [1.54, 7.55, 19.65], [1.54, 5.66, 19.65], [0.0, 2.53, 20.57], [9.21, 0.64, 20.55], [1.53, 0.01, 21.41], [1.5, 5.02, 21.45], [1.49, 8.19, 21.41], [1.54, 3.14, 21.46], [3.03, 7.52, 22.2], [3.04, 5.63, 22.28], [1.52, 2.52, 23.32], [1.53, 0.63, 23.18], [0.04, 0.03, 24.04], [0.03, 5.01, 24.42], [0.01, 8.25, 24.28], [0.03, 3.2, 24.13], [1.66, 7.61, 25.03], [1.68, 5.75, 25.16], [4.61, 2.4, 7.42], [4.61, 0.69, 7.36], [6.15, 9.98, 7.97], [6.15, 5.07, 8.28], [6.15, 8.19, 8.21], [6.15, 3.26, 7.98], [4.61, 7.62, 8.94], [4.61, 5.69, 9.02], [3.07, 2.47, 9.92], [3.07, 0.63, 9.89], [4.61, 0.0, 10.76], [4.61, 5.05, 10.82], [4.61, 8.18, 10.8], [4.61, 3.17, 10.75], [6.15, 7.58, 11.66], [6.15, 5.66, 11.67], [4.61, 2.52, 12.55], [4.61, 0.62, 12.55], [6.15, 0.0, 13.44], [6.15, 5.03, 13.44], [6.15, 8.18, 13.44], [6.15, 3.15, 13.44], [4.61, 7.55, 14.33], [4.61, 5.66, 14.33], [3.07, 2.52, 15.22], [3.07, 0.62, 15.22], [4.61, 0.0, 16.1], [4.61, 5.03, 16.1], [4.61, 8.18, 16.1], [4.61, 3.15, 16.1], [6.15, 7.55, 16.99], [6.15, 5.66, 16.99], [4.61, 2.52, 17.88], [4.61, 0.62, 17.88], [6.15, 0.0, 18.77], [6.15, 5.03, 18.77], [6.15, 8.18, 18.77], [6.15, 3.15, 18.77], [4.61, 7.55, 19.65], [4.61, 5.66, 19.65], [3.07, 2.53, 20.55], [3.06, 0.63, 20.53], [4.62, 0.01, 21.37], [4.61, 5.03, 21.41], [4.61, 8.18, 21.4], [4.62, 3.16, 21.4], [6.16, 7.57, 22.26], [6.19, 5.69, 22.23], [4.64, 2.53, 23.18], [4.63, 0.66, 23.08], [3.12, 0.01, 24.0], [3.02, 4.9, 24.04], [3.02, 8.19, 23.88], [3.12, 3.03, 24.11], [4.53, 7.36, 24.5], [4.65, 5.52, 24.59], [7.68, 2.4, 7.42], [7.68, 0.69, 7.36], [9.22, 9.98, 7.97], [9.22, 5.07, 8.28], [9.22, 8.19, 8.21], [9.22, 3.26, 7.98], [7.68, 7.62, 8.94], [7.68, 5.69, 9.02], [6.15, 2.47, 9.92], [6.15, 0.63, 9.89], [7.68, 0.0, 10.76], [7.68, 5.05, 10.82], [7.68, 8.18, 10.8], [7.68, 3.17, 10.75], [9.22, 7.58, 11.66], [9.22, 5.66, 11.67], [7.68, 2.52, 12.55], [7.68, 0.62, 12.55], [9.22, 0.0, 13.44], [9.22, 5.03, 13.44], [9.22, 8.18, 13.44], [9.22, 3.15, 13.44], [7.68, 7.55, 14.33], [7.68, 5.66, 14.33], [6.15, 2.52, 15.22], [6.15, 0.62, 15.22], [7.68, 0.0, 16.1], [7.68, 5.03, 16.1], [7.68, 8.18, 16.1], [7.68, 3.15, 16.1], [9.22, 7.55, 16.99], [9.22, 5.66, 16.99], [7.68, 2.52, 17.88], [7.68, 0.62, 17.88], [9.22, 0.0, 18.77], [9.22, 5.03, 18.77], [9.22, 8.18, 18.77], [9.22, 3.15, 18.77], [7.68, 7.55, 19.65], [7.68, 5.66, 19.65], [6.17, 2.54, 20.55], [6.17, 0.63, 20.53], [7.69, 0.03, 21.44], [7.73, 5.04, 21.44], [7.71, 8.21, 21.46], [7.7, 3.15, 21.47], [9.22, 7.55, 22.39], [0.0, 5.68, 22.45], [7.74, 2.58, 23.34], [7.7, 0.66, 23.28], [6.1, 0.03, 24.02], [6.28, 5.05, 23.96], [6.14, 8.2, 24.05], [6.16, 3.2, 24.09], [7.63, 7.67, 25.17], [7.59, 5.79, 25.12], [3.86, 3.55, 40.64], [5.05, 1.04, 40.63], [2.67, 1.02, 39.95], [6.23, 3.54, 39.95], [6.93, 1.03, 38.93], [1.98, 3.54, 38.94], [4.45, 9.84, 38.23], [4.45, 2.29, 38.23], [9.06, 9.83, 38.62], [9.06, 2.28, 38.61], [1.87, 1.03, 37.53], [7.03, 3.55, 37.53], [6.02, 1.03, 36.62], [2.88, 3.54, 36.63], [8.44, 1.03, 36.22], [0.45, 3.55, 36.22], [5.14, 3.55, 35.59], [3.76, 1.03, 35.6], [7.51, 3.55, 35.07], [1.39, 1.02, 35.07], [2.38, 3.54, 34.22], [6.51, 1.03, 34.21], [9.06, 2.29, 33.46], [9.06, 9.84, 33.46], [4.45, 2.29, 33.46], [4.45, 9.83, 33.46], [6.51, 3.55, 32.71], [2.38, 1.03, 32.71], [1.38, 3.54, 31.89], [7.51, 1.03, 31.87], [3.75, 3.56, 31.35], [5.14, 1.02, 31.35], [0.45, 1.0, 30.72], [8.44, 3.53, 30.72], [2.86, 0.99, 30.31], [6.04, 3.59, 30.34], [7.05, 0.97, 29.4], [1.84, 3.56, 29.44], [4.45, 9.88, 28.73], [4.43, 2.32, 28.85], [9.11, 9.81, 28.35], [9.07, 2.25, 28.36], [1.98, 1.08, 27.99], [7.01, 8.57, 27.91], [6.05, 1.18, 27.06], [2.75, 8.74, 26.92], [5.27, 8.97, 26.16], [3.71, 1.29, 26.11], [3.86, 8.58, 40.64], [5.05, 6.07, 40.63], [2.67, 6.06, 39.95], [6.23, 8.57, 39.95], [6.93, 6.06, 38.93], [1.98, 8.57, 38.94], [4.45, 4.8, 38.23], [4.45, 7.32, 38.23], [9.06, 4.8, 38.62], [9.06, 7.32, 38.61], [1.87, 6.06, 37.53], [7.03, 8.58, 37.53], [6.02, 6.06, 36.62], [2.88, 8.57, 36.63], [8.44, 6.06, 36.22], [0.45, 8.58, 36.22], [5.14, 8.58, 35.59], [3.76, 6.06, 35.6], [7.51, 8.59, 35.07], [1.39, 6.06, 35.07], [2.38, 8.57, 34.22], [6.51, 6.06, 34.21], [9.06, 7.32, 33.46], [9.06, 4.81, 33.46], [4.45, 7.32, 33.46], [4.45, 4.8, 33.46], [6.51, 8.58, 32.71], [2.38, 6.06, 32.71], [1.4, 8.57, 31.85], [7.51, 6.06, 31.85], [3.77, 8.58, 31.32], [5.12, 6.09, 31.34], [0.47, 6.06, 30.71], [8.44, 8.56, 30.71], [2.87, 6.11, 30.23], [6.04, 8.57, 30.26], [7.03, 6.09, 29.36], [1.92, 8.56, 29.36], [4.52, 4.83, 28.76], [4.47, 7.35, 28.62], [8.97, 4.73, 28.36], [9.09, 7.29, 28.34], [1.83, 5.88, 27.9], [6.89, 3.41, 28.05], [6.56, 5.66, 26.87], [2.83, 3.52, 27.13], [5.18, 3.52, 26.03], [3.93, 5.98, 26.49]], "relaxed_positions_A": [[1.54, 2.4, 7.42], [1.54, 0.69, 7.36], [3.07, 9.98, 7.97], [3.07, 5.07, 8.28], [3.07, 8.19, 8.21], [3.07, 3.26, 7.98], [1.54, 7.62, 8.94], [1.54, 5.69, 9.02], [0.0, 2.47, 9.92], [9.22, 0.63, 9.89], [1.54, 0.0, 10.76], [1.54, 5.05, 10.82], [1.54, 8.18, 10.8], [1.54, 3.17, 10.75], [3.07, 7.58, 11.66], [3.07, 5.66, 11.67], [1.54, 2.52, 12.55], [1.54, 0.62, 12.55], [3.07, 0.0, 13.44], [3.07, 5.03, 13.44], [3.07, 8.18, 13.44], [3.07, 3.15, 13.44], [1.54, 7.55, 14.33], [1.54, 5.66, 14.33], [0.0, 2.52, 15.22], [0.0, 0.62, 15.22], [1.54, 0.0, 16.1], [1.54, 5.03, 16.1], [1.54, 8.18, 16.1], [1.54, 3.15, 16.1], [3.07, 7.55, 16.99], [3.07, 5.66, 16.99], [1.54, 2.52, 17.88], [1.54, 0.62, 17.88], [3.07, 0.0, 18.77], [3.07, 5.03, 18.77], [3.07, 8.18, 18.77], [3.07, 3.15, 18.77], [1.54, 7.55, 19.65], [1.54, 5.66, 19.65], [0.0, 2.53, 20.57], [9.22, 0.63, 20.55], [1.53, 0.0, 21.41], [1.5, 5.01, 21.46], [1.49, 8.19, 21.41], [1.54, 3.13, 21.47], [3.02, 7.52, 22.21], [3.04, 5.62, 22.28], [1.51, 2.52, 23.34], [1.54, 0.63, 23.2], [0.02, -0.01, 23.94], [0.02, 4.99, 24.42], [-0.0, 8.25, 24.28], [0.03, 3.17, 24.17], [1.65, 7.6, 25.04], [1.65, 5.75, 25.17], [4.61, 2.4, 7.42], [4.61, 0.69, 7.36], [6.15, 9.98, 7.97], [6.15, 5.07, 8.28], [6.15, 8.19, 8.21], [6.15, 3.26, 7.98], [4.61, 7.62, 8.94], [4.61, 5.69, 9.02], [3.07, 2.47, 9.92], [3.07, 0.63, 9.89], [4.61, 0.0, 10.76], [4.61, 5.05, 10.82], [4.61, 8.18, 10.8], [4.61, 3.17, 10.75], [6.15, 7.58, 11.66], [6.15, 5.66, 11.67], [4.61, 2.52, 12.55], [4.61, 0.62, 12.55], [6.15, 0.0, 13.44], [6.15, 5.03, 13.44], [6.15, 8.18, 13.44], [6.15, 3.15, 13.44], [4.61, 7.55, 14.33], [4.61, 5.66, 14.33], [3.07, 2.52, 15.22], [3.07, 0.62, 15.22], [4.61, 0.0, 16.1], [4.61, 5.03, 16.1], [4.61, 8.18, 16.1], [4.61, 3.15, 16.1], [6.15, 7.55, 16.99], [6.15, 5.66, 16.99], [4.61, 2.52, 17.88], [4.61, 0.62, 17.88], [6.15, 0.0, 18.77], [6.15, 5.03, 18.77], [6.15, 8.18, 18.77], [6.15, 3.15, 18.77], [4.61, 7.55, 19.65], [4.61, 5.66, 19.65], [3.06, 2.53, 20.55], [3.07, 0.63, 20.53], [4.61, 0.01, 21.38], [4.61, 5.02, 21.42], [4.6, 8.18, 21.4], [4.62, 3.15, 21.41], [6.15, 7.56, 22.27], [6.18, 5.69, 22.23], [4.64, 2.54, 23.18], [4.63, 0.66, 23.12], [3.13, -0.0, 24.06], [3.01, 4.91, 24.06], [3.03, 8.18, 23.9], [3.13, 3.02, 24.15], [4.53, 7.35, 24.53], [4.64, 5.51, 24.62], [7.68, 2.4, 7.42], [7.68, 0.69, 7.36], [9.22, 9.98, 7.97], [9.22, 5.07, 8.28], [9.22, 8.19, 8.21], [9.22, 3.26, 7.98], [7.68, 7.62, 8.94], [7.68, 5.69, 9.02], [6.15, 2.47, 9.92], [6.15, 0.63, 9.89], [7.68, 0.0, 10.76], [7.68, 5.05, 10.82], [7.68, 8.18, 10.8], [7.68, 3.17, 10.75], [9.22, 7.58, 11.66], [9.22, 5.66, 11.67], [7.68, 2.52, 12.55], [7.68, 0.62, 12.55], [9.22, 0.0, 13.44], [9.22, 5.03, 13.44], [9.22, 8.18, 13.44], [9.22, 3.15, 13.44], [7.68, 7.55, 14.33], [7.68, 5.66, 14.33], [6.15, 2.52, 15.22], [6.15, 0.62, 15.22], [7.68, 0.0, 16.1], [7.68, 5.03, 16.1], [7.68, 8.18, 16.1], [7.68, 3.15, 16.1], [9.22, 7.55, 16.99], [9.22, 5.66, 16.99], [7.68, 2.52, 17.88], [7.68, 0.62, 17.88], [9.22, 0.0, 18.77], [9.22, 5.03, 18.77], [9.22, 8.18, 18.77], [9.22, 3.15, 18.77], [7.68, 7.55, 19.65], [7.68, 5.66, 19.65], [6.17, 2.54, 20.55], [6.16, 0.63, 20.53], [7.68, 0.02, 21.43], [7.73, 5.03, 21.45], [7.7, 8.2, 21.46], [7.7, 3.14, 21.48], [9.21, 7.54, 22.38], [-0.0, 5.66, 22.46], [7.74, 2.57, 23.35], [7.69, 0.66, 23.27], [6.1, 0.04, 24.04], [6.27, 5.04, 23.96], [6.13, 8.22, 24.08], [6.16, 3.19, 24.09], [7.63, 7.66, 25.19], [7.58, 5.78, 25.14], [3.95, 3.57, 40.69], [5.14, 1.06, 40.69], [2.76, 1.04, 40.01], [6.33, 3.56, 40.01], [7.02, 1.04, 38.99], [2.07, 3.56, 39.0], [4.54, 9.85, 38.28], [4.55, 2.31, 38.29], [9.16, 9.85, 38.67], [9.15, 2.3, 38.67], [1.96, 1.05, 37.59], [7.12, 3.56, 37.59], [6.11, 1.05, 36.68], [2.97, 3.56, 36.69], [8.53, 1.05, 36.28], [0.55, 3.56, 36.28], [5.23, 3.56, 35.65], [3.85, 1.05, 35.65], [7.6, 3.57, 35.12], [1.48, 1.04, 35.12], [2.48, 3.56, 34.28], [6.6, 1.05, 34.27], [9.15, 2.31, 33.52], [9.16, 9.85, 33.52], [4.54, 2.31, 33.52], [4.54, 9.85, 33.52], [6.6, 3.57, 32.77], [2.48, 1.05, 32.76], [1.47, 3.56, 31.93], [7.61, 1.05, 31.92], [3.83, 3.57, 31.37], [5.24, 1.05, 31.37], [0.55, 1.02, 30.79], [8.53, 3.56, 30.77], [2.97, 1.03, 30.35], [6.12, 3.58, 30.38], [7.1, 0.98, 29.43], [1.93, 3.59, 29.45], [4.54, 9.88, 28.71], [4.54, 2.32, 28.8], [9.18, 9.84, 28.38], [9.14, 2.28, 28.41], [2.05, 1.1, 28.05], [7.08, 8.6, 27.9], [6.13, 1.19, 26.98], [2.78, 8.73, 26.92], [5.36, 8.91, 26.19], [3.71, 1.32, 26.14], [3.95, 8.6, 40.69], [5.14, 6.09, 40.69], [2.76, 6.07, 40.01], [6.33, 8.59, 40.01], [7.02, 6.07, 38.99], [2.07, 8.59, 39.0], [4.54, 4.82, 38.28], [4.55, 7.34, 38.29], [9.16, 4.82, 38.67], [9.15, 7.33, 38.67], [1.96, 6.08, 37.59], [7.12, 8.6, 37.59], [6.11, 6.08, 36.68], [2.97, 8.59, 36.69], [8.53, 6.08, 36.28], [0.55, 8.6, 36.28], [5.23, 8.6, 35.65], [3.85, 6.08, 35.65], [7.6, 8.6, 35.12], [1.48, 6.07, 35.12], [2.48, 8.59, 34.28], [6.6, 6.08, 34.27], [9.15, 7.34, 33.52], [9.16, 4.82, 33.52], [4.54, 7.34, 33.52], [4.54, 4.82, 33.52], [6.6, 8.6, 32.77], [2.48, 6.08, 32.76], [1.47, 8.58, 31.9], [7.61, 6.08, 31.89], [3.85, 8.59, 31.36], [5.24, 6.1, 31.38], [0.58, 6.08, 30.76], [8.52, 8.58, 30.76], [2.98, 6.14, 30.29], [6.12, 8.61, 30.31], [7.11, 6.09, 29.38], [2.01, 8.59, 29.39], [4.6, 4.85, 28.79], [4.58, 7.37, 28.67], [9.05, 4.76, 28.4], [9.15, 7.32, 28.39], [1.92, 5.96, 27.96], [6.97, 3.39, 28.07], [6.6, 5.62, 26.88], [2.91, 3.57, 27.16], [5.19, 3.54, 26.03], [3.99, 6.0, 26.55]], "largest_force_eV_per_A": 0.074}, "notes_on_the_results": {"warnings": ["Alone, the slab of SiC has states deep in its gap, as a face that isn't fully reconstructed does. Its bare levels, the dipole and the work may therefore be far from a real surface's, and so may the line-up where the crystals hardly bond."]}, "run_times": ["structure search with the learned potential PET-MAD and D3 (264 atoms): 1,016 s on 16 vCPUs (AMD EPYC).", "r²SCAN+rVV10 potentials and edges of a bulk crystal in our DFT code (8 atoms): 9 s on 16 vCPUs (AMD EPYC).", "HSE06 band edges of a bulk crystal in our DFT code (8 atoms): 6 s on 16 vCPUs (AMD EPYC).", "r²SCAN+rVV10 relaxation of a slab in our DFT code, 3 runs (96 to 264 atoms): 174 to 976 s each on 16 vCPUs (AMD EPYC).", "r²SCAN+rVV10 single point of a slab in our DFT code (264 atoms): 455 s on 60 vCPUs (Intel Xeon).", "r²SCAN+rVV10 single point of a slab in our DFT code, 2 runs (96 to 168 atoms): 99 to 116 s each on 16 vCPUs (AMD EPYC)."]}